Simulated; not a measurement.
{"reaction": "IrCl3 + SiCl3 → IrCl2 + SiCl4", "what": "Abstraction in the gas: SiCl3 takes Cl from Ir.", "about": "One reaction of two uncharged molecules in the gas. The first is a precursor for atomic layer or chemical vapour deposition, a fragment of one or the product of its earlier exchanges, and the other a co-reactant, etchant, by-product or radical that it may meet. Such reactions run where doses overlap, and are only analogues of those on a surface. The reaction was listed by rule, so the same pair may react faster in another way, and its molecules may never have been made. Each is taken as a monomer, though some, such as BH3 and many of Al's, dimerise. Formulas show which atoms are joined, and no multiple bonds.", "method": {"program": "PySCF 2.15.1, in Gaussian basis sets with density fitting. Elements beyond Kr have scalar-relativistic core potentials, and lighter ones no relativity.", "search": "The learned potential OrbMol-v2 searched each molecule's shapes, conformers and spins. It sought the path from random guesses with the bonds half made, and by drawing the free molecules together, and followed each saddle down on both sides. Isomers of one complex are taken to interconvert freely.", "structures": "The lowest few forms of each molecule and the lowest path's saddles were relaxed in ωB97X-D3(BJ), in def2-TZVP with def2-SVP on C and H. So were that path's intermediates, and the reactants' complex and the deepest one where the potential binds them by over 34 kJ/mol, in one whole spin. That functional also gave the harmonic vibrations (by finite differences), the dipoles, the Mayer bond orders and the Hirshfeld charges, whose free atoms are spherical, spin-restricted Hartree–Fock ones.", "energies": "Single points on those structures in def2-TZVPD, with no counterpoise correction. ωB97M-V is the main method, and each molecule has the spin that is lowest in it. Open shells are unrestricted, and so is a singlet saddle, pair's complex or molecule with a partly filled d shell, where ωB97X-D3(BJ) finds that lower. Those states were tested for stability only in that functional, from which the others start. The d⁰ molecules of Cr, Ru and Os were tested too, unless a doubt says otherwise, but are taken as open shells only where all four functionals prefer that by 8 kJ/mol or more, since exact exchange favours it. Other singlet molecules are restricted and untested. r²SCAN has no exact exchange, and usually puts barriers too low. Spin–orbit coupling is left out, but for the levels of free O, OH and halogen atoms, which are from separate first-order PBE0 runs in our DFT code.", "CCSD(T)": "On restricted Hartree–Fock orbitals with a frozen core, in def2-TZVPP, plus MP2's change on going to def2-QZVPP. It isn't extrapolated to a complete basis. Transition metals' outer s and p shells, and the d shells of Ga to Br and In to I, are correlated in these valence bases with no counterpoise correction, which overbinds their saddles and complexes (by up to 26 kJ/mol, or 39%, in a few tests in MP2).", "thermal_terms": "Ideal gases at 1 bar, of rigid rotors with unscaled harmonic vibrations, each in one conformer. The entropy of modes under about 100 cm⁻¹ is damped by Grimme's formula. All the methods share these terms.", "rates": "Transition-state theory from the free reactants over each saddle, with Eckart's tunnelling. That is in series with their meeting, as hard spheres 5 Å across, and with the products' parting, by detailed balance with such a meeting (or for a single product, with its falling apart at kT/h). They're forward rates, in the limit of high pressure, with any complex in a steady state. An error of 10 kJ/mol changes one eightfold at 300 °C. The shared entropies' error can be tenfold too, and isn't in the spread."}, "known_errors": ["Against measurements on small molecules, ωB97M-V missed three of our five marks. Its reaction enthalpies are off by 7 kJ/mol on average (8%) in 27 cases with no transition metal, which passed, and by 20 (24%) in 14 with one, which missed. Its 16 rates of abstraction are off threefold on average, which passed. Its 12 other rates are off twentyfold, and their changes between like cases by 106%, which missed. The worst are its only two of transition metals: Ti(NMe2)4 with NH3 is ten million times too slow, for no known reason, and Fe(CO)4 with H2, which changes spin, 20,000 times too fast. Its 20 activation energies are off by 7 kJ/mol (42%), which missed. In that order CCSD(T), which lacks that Ti case, is off by 6%, 16%, elevenfold, eightfold and 21%. Four more cases have no calculated rate. Nearly all the rates are of silanes and germanes, and none is of Mo, W, Ru, Rh or Ir, nor of an exchange between centres, a silylation, an addition to an oxo or a transfer of O.", "In 47 random cases with a rate, most of them small, a separate search from other random starts gave one over ten times higher in 1 (2%), by 300,000 times, and over ten times lower in 2.", "DFT refines only the potential's lowest saddle for a stage, unless that fails. "], "molecules": {"IrCl3": {"spin": "triplet", "other_spins_over_it_kJ_mol": {"singlet": {"ωB97M-V": 14.1, "PW6B95-D3(BJ)": 18.3, "PBE0-D3(BJ)": 24.4, "r²SCAN-D4": 32.8}}, "reacting_bonds": ["Ir–Cl 2.18 Å, order 1.14"], "charges_e": ["Ir +0.28"], "dipole_D": 1.08, "symmetry_number": 2}, "SiCl3": {"spin": "doublet", "dipole_D": 0.59, "symmetry_number": 3}, "IrCl2": {"spin": "quartet", "charges_e": ["Ir +0.27"], "dipole_D": 0.01, "symmetry_number": 2}, "SiCl4": {"spin": "singlet", "reacting_bonds": ["Si–Cl 2.02 Å, order 1.25"], "charges_e": ["Si +0.34"], "dipole_D": 0.01, "symmetry_number": 12}}, "reaction_enthalpy_at_298_K_kJ_mol": {"ωB97M-V": -241.4, "PW6B95-D3(BJ)": -206.0, "PBE0-D3(BJ)": -200.6, "r²SCAN-D4": -184.3, "CCSD(T)": -214.4, "range": "57.1 kJ/mol, 27% of their mean size", "signs": "agree"}, "of_which_zero_point_kJ_mol": 2.6, "reaction_entropy_at_298_K_J_mol_K": -44.6, "ωB97M-V_reaction_free_energy_at_1_bar_kJ_mol": {"100 °C": -224.6, "200 °C": -220.0, "300 °C": -215.4, "400 °C": -210.8}, "paths": [{"whole_spin": "quartet", "tries": 276, "path": "The lowest that one search found. A lower one may exist.", "another_search": "Those tries were in two searches, and the other's path is 0.0 powers of ten slower at 300 °C in ωB97M-V.", "stages": [{"no_barrier": "On the potential the free reactants can fall together into the products' complex with no barrier. ωB97X-D3(BJ) single points at 13 places on that approach, from -4 to -239 kJ/mol over those molecules in their lowest spins, show none over 4 kJ/mol, though one between two of them wouldn't show, and that functional and basis tend to bind more than ωB97M-V does."}], "lowest_complexes_found": [{"what": "the products' complex", "enthalpy_over_the_free_reactants_at_298_K_kJ_mol": {"ωB97M-V": -250.4, "PBE0-D3(BJ)": -210.4, "r²SCAN-D4": -193.1, "range": "57.3 kJ/mol, 26% of their mean size", "signs": "agree"}, "entropy_at_298_K_J_mol_K": -150.9, "parting": ["Ir–Cl 3.44 Å, order 0.06"], "forming": ["Si–Cl 2.02 Å, order 1.20"], "charge_on_the_first_reactants_atoms_e": -0.11, "spin_on_them": 3.0}, {"what": "the reactants' complex", "enthalpy_over_the_free_reactants_at_298_K_kJ_mol": {"ωB97M-V": -204.5, "PW6B95-D3(BJ)": -196.6, "PBE0-D3(BJ)": -201.1, "r²SCAN-D4": -205.7, "range": "9.1 kJ/mol, 5% of their mean size", "signs": "agree"}, "entropy_at_298_K_J_mol_K": -172.2, "parting": ["Ir–Cl 2.22 Å, order 1.05"], "forming": ["Si–Cl 3.30 Å, order 0.10"], "other_bonds_between_the_two": ["Ir–Si 2.33 Å, order 0.90"], "charge_on_the_first_reactants_atoms_e": -0.09, "spin_on_them": 3.01}]}], "rates": {"no_saddle": "The methods enter only by the reaction's free energy, so their agreement says nothing of the rate's error.", "°C": [100, 200, 300, 400], "log10_rate_constant_cm3_per_molecule_and_s": {"hard spheres": [-9.6, -9.6, -9.5, -9.5]}, "ωB97M-V_log10_chance_per_collision": [0.0, 0.0, 0.0, 0.0], "ωB97M-V_limited_at_300_°C_by": "the reactants' meeting, so this is only a ceiling, and the need to line up can make the real rate far lower"}, "doubts": ["An open 5d shell has strong spin–orbit coupling, which is left out, and can move these energies by tens of kJ/mol."], "notes_on_the_results": {"doubts": ["A complex didn't converge in PW6B95-D3(BJ)."]}, "run_times": ["search over shapes, conformers and spins, with the learned potential OrbMol-v2, 4 runs (3 to 5 atoms): 10 to 19 s each on 4 vCPUs (AMD EPYC, Intel Xeon).", "ωB97X-D3(BJ) relaxations and vibrations, and single points in four functionals, in PySCF, 2 runs (3 to 4 atoms): 392 to 2,136 s each on 16 vCPUs (AMD EPYC).", "ωB97X-D3(BJ) relaxations and vibrations, and single points in four functionals, in PySCF (4 atoms): 217 s on 4 vCPUs (AMD EPYC).", "ωB97X-D3(BJ) relaxations and vibrations, and single points in four functionals, in PySCF (5 atoms): 105 s on 8 vCPUs (AMD EPYC).", "search for a reaction's path, with the learned potential OrbMol-v2, 2 runs (8 atoms): 209 to 250 s each on 16 vCPUs (AMD EPYC).", "ωB97X-D3(BJ) saddle search and vibrations, and single points in four functionals, in PySCF (8 atoms): 6,283 s on 16 vCPUs (AMD EPYC).", "ωB97X-D3(BJ) relaxation of a complex, its vibrations, and single points in four functionals, in PySCF, 4 runs (8 atoms): 1,446 to 4,870 s each on 16 vCPUs (AMD EPYC).", "CCSD(T) in a triple-zeta basis, and MP2 in that and a quadruple-zeta one, in PySCF (8 atoms): 16,388 s on 32 vCPUs (Intel Xeon).", "ωB97X-D3(BJ) single points along a path, in PySCF (8 atoms): 2,357 s on 16 vCPUs (AMD EPYC).", "CCSD(T) in a triple-zeta basis, and MP2 in that and a quadruple-zeta one, in PySCF, 4 runs (3 to 5 atoms): 158 to 628 s each on 8 vCPUs (AMD EPYC)."]}